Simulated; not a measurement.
{"formula": "Ba6PS2At3", "space_group": "C2/m", "property": "orbital make-up of the electronic states", "method": {"name": "r²SCAN+rVV10, with Löwdin's projections of the states", "program": "our DFT code", "known_error": "In our tests on 61 crystals, our DFT code and VASP agreed within 0.05 eV on a centre and 1 point on a share nine times in ten, but another choice of orbitals often changes a share by 10 to 60% of itself, and typically moves a centre by 0.1 eV, or by 0.3 for an early metal's d and 0.7 for a metal's p."}, "notes": ["Our DFT code projects the states on free atoms' orbitals, made orthogonal by Löwdin's method, and our own script averages over energy, so counts and shares are approximate.", "A shell's centre is the mean energy of the middle 80% of its filled states, over all its element's atoms, and its marks are the means around their 10% and 90% points. Its count includes its share of the bonds, so a formally empty shell has one too.", "Energies are from the Fermi level, and states are counted down to −17 eV. A shell may have gaps between its marks, so its centre is a mean and needn't be a level. Weight in a distant band can pull a mark far out, and the centre too.", "Densities of states are of both spins, and are converged to about 5%, except beside narrow peaks and in dips. Those at the Fermi level are averaged over about 0.1 eV, so beside a steep edge they take in its tail.", "The rest of the states lies in shells that aren't named, such as most elements' outer s, or in no orbital, as between the atoms. Most metals' empty p shells aren't projected on, so their neighbours' counts and shares take in part of that weight.", "The empty d shell of Ba is projected on for the shares, and not for the counts.", "The d shell of Ba is wide enough to take in part of the neighbours' states, so its weight at the Fermi level can be too high.", "These states are calculated without spin–orbit coupling, which would split At 6p and Ba 5p.", "The remaining notes are on the crystal's structure and ground state.", "Nearly all the compounds of At from which the hull is built are copies of like elements' compounds, so a missing competing phase is likelier than usual.", "Spin–orbit coupling, left out unless a result names it, is strong in At. In our r²SCAN tests it raised four astatides' formation energies by 0.2 eV per At atom, lowered KAtF₄'s by as much, and narrowed the astatides' gaps by up to 0.9 eV."], "structure": {"cell": {"a": 8.028, "b": 13.916, "c": 8.748, "beta": 107.83}, "sites": [["Ba", "4i", 0.2653, 0, 0.7997], ["Ba", "8j", 0.2327, 0.166, 0.2003], ["P", "2a", 0, 0, 0], ["S", "4g", 0, 0.3334, 0], ["At", "2d", 0, 0.5, 0.5], ["At", "4h", 0, 0.1664, 0.5]], "relaxed_in": "r²SCAN+rVV10", "starting_structure": "a guess, made by putting other elements into another crystal's structure, with its cell estimated from like compounds, by learned potentials and a fit to DFT's volumes"}, "values": {"filled_shells": {"Ba 5p": {"electrons_per_atom": 5.9, "centre_eV": -14.77, "lower_mark_eV": -15.2, "upper_mark_eV": -14.3}, "P 3p": {"electrons_per_atom": 5.0, "centre_eV": -2.32, "lower_mark_eV": -2.9, "upper_mark_eV": -2.3}, "S 3p": {"electrons_per_atom": 5.4, "centre_eV": -4.01, "lower_mark_eV": -4.5, "upper_mark_eV": -3.9}, "At 6p": {"electrons_per_atom": 5.7, "centre_eV": -5.07, "lower_mark_eV": -5.6, "upper_mark_eV": -4.3}}, "states_at_the_fermi_level_per_eV_per_atom": 0.45, "mean_states_per_eV_per_atom_in_ranges_from_the_fermi_level": {"−1.5 to 0 eV": 0.11, "−0.3 to 0 eV": 0.36, "0 to 0.3 eV": 0.54, "0 to 1.5 eV": 0.68}, "shares_at_the_fermi_level_percent": {"Ba 5d": 92, "At 6p": 2, "S 3p": 1, "P 3p": 1, "the rest": 5}, "states_at_the_fermi_level_per_eV_per_atom_of_its_element": {"Ba 5d": 0.83, "P 3p": 0.038, "S 3p": 0.022, "At 6p": 0.034}}, "ground_state": {"method": "r²SCAN+rVV10", "program": "our DFT code", "energy_above_hull_meV_per_atom": 0, "magnetic_order": "none"}, "notes_on_the_results": {"notes": ["Within 1.5 eV of the Fermi level the density of states, per eV and atom and averaged over about 0.1 eV, is highest (0.99) at +1.20 eV. Unaveraged, it is under 0.002, as in a gap or a very light band, from about −2.18 to −0.68 eV."]}, "run_times": {"this_property": ["Our DFT code, r²SCAN+rVV10 single point with density of states, 2 runs (12 atoms, 180 k-points, 800-point k-mesh for the density of states): 1.9 to 2.3 min each on 16 vCPUs (Intel Xeon).", "Of these, the runs added for the analysis of the shells (methods run: r²SCAN+rVV10) used 31 vCPU-minutes.", "Of these, the runs added for the analysis of the Fermi level (methods run: r²SCAN+rVV10) used 37 vCPU-minutes.", "A calculation may also rest on runs that weren't added for it."]}}